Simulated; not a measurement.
{"material": "Fm-3m MgSe(100) on Fm-3m PbS(100)", "family": "junctions of semiconductors and insulators", "design": {"substrate": "PbS", "film": "MgSe", "fit": 1}, "method": "One abrupt interface between two stoichiometric slabs in vacuum, at 0 K, with the film strained to the substrate. Indices are on the axes of each space group's standard setting. Each crystal was relaxed beforehand in r²SCAN+rVV10 in VASP. The learned potential PET-MAD ranked its faces and endings, and with D3 chose the arrangement, and but for magnetic metals and some other magnets set the film's thinning and inner displacements and each slab's far face, which DFT holds as they are. r²SCAN+rVV10 in our DFT code (PAW, 480 eV, dipole correction) relaxed up to 6 Å on each side of the interface, and the same atoms of each slab alone, for up to three pairs of endings. The values are those of the pair with the highest work of separation less the cost of its two cuts, which is the potential's less what the bare slabs gain in DFT. Band edges are those of the unstrained bulk crystals in HSE06, plus any spin–orbit shift, lined up by the atoms' potentials in each slab's middle, and followed to the interface along any field there. The spin–orbit shifts of PbS are HSE06's own, on that build. They're how far the whole zone's edges move, against the mean potential, when the coupling is turned on. The spin–orbit shifts of MgSe are from r²SCAN in VASP.", "check_against_measurements": {"summary": "The valence offsets were compared with published measurements on 103 pairs, whatever face was measured, and the conduction offsets on 40, many of them derived from measured gaps. They were 0.91 and 0.93 eV off (root mean square). Half of the valence offsets were within 0.38 eV, but 19 missed by over 1 eV, and the worst by 3.9 eV. Sorted afterwards, those with a face that is said to be made neutral by a partly filled plane, or with a warning of a field, did no better than predicting no change, and those with a gap of over 6 eV were about 1.2 eV off. The work and the dipole are unchecked. About a fifth of the library was added after this comparison: most of its magnets, ordered alloys and semimetals, every crystal of over 24 atoms, and those with Pr, Nd or a noble gas.", "properties": {"valence offset": {"bar": "missed, with a mean error in a change of 0.92 eV, against a bar of 0.35 and 1.76 for predicting no change", "least_change_taken_as_resolved": "0.95 eV"}, "conduction offset": {"bar": "missed, with a mean error in a change of 0.70 eV, against a bar of 0.35 and 1.42 for predicting no change", "least_change_taken_as_resolved": "0.95 eV"}}}, "known_limit": "Our DFT code often warns that a k-mesh, which is shifted off Γ, lacks the crystal's symmetry. For 107 bulk crystals with that warning, the HSE06 gaps were within 0.1 eV of VASP's. Its effect on the slabs is untested.", "warnings": ["Nothing tests how far the two crystals would react in time, or whether this interface could be grown. Other faces, endings or oxygen contents can give very different values."], "caution": "Some of these results are doubtful; see the notes after them.", "substrate": {"formula": "PbS", "space_group": "Fm-3m", "lattice_lengths_A": [5.944, 5.944, 5.944], "face": "(100)", "cells_in_the_ending": 1, "outer_planes_before_relaxing": "PbS, PbS at 3.0 Å", "on_the_relaxed_bare_face": "each element's outermost atom lies at a depth of 0.0 Å for Pb and 0.0 Å for S", "hse06_gap_eV": 0.3, "r2scan_rvv10_gap_without_spin_orbit_coupling_eV": 0.59, "spin_orbit_coupling_included": true, "bare_ionisation_energy_eV": 4.4, "bare_electron_affinity_eV": 4.1}, "film": {"formula": "MgSe", "space_group": "Fm-3m", "lattice_lengths_A": [5.451, 5.451, 5.451], "face": "(100)", "cells_in_the_ending": 1, "outer_planes_before_relaxing": "MgSe, MgSe at 2.7 Å", "on_the_relaxed_bare_face": "each element's outermost atom lies at a depth of 0.0 Å for Se and 0.3 Å for Mg", "note": "The lattice lengths are the unstrained crystal's, and the bare levels the strained film's.", "hse06_gap_eV": 2.54, "r2scan_rvv10_gap_without_spin_orbit_coupling_eV": 2.47, "spin_orbit_coupling_included": true, "bare_ionisation_energy_eV": 5.53, "bare_electron_affinity_eV": 2.99}, "fit": "5 cells of MgSe(100) on 4 of PbS(100), with [031] along [011], in 70.7 Å² and 134 atoms; the film is strained by −2.5% and −2.5% in the plane and +1.7% along its normal", "values": {"valence_offset_eV": -0.71, "conduction_offset_eV": 1.52, "work_of_separation_J_per_m2": 0.4, "shortest_distance_across_A": 2.6, "interface_dipole_eV": 0.42, "alignment": "straddling (type I), with the lower conduction edge in PbS and the higher valence edge in PbS"}, "standard_errors": {}, "definitions": {"valence_offset_eV": "The film's valence edge less the substrate's.", "conduction_offset_eV": "The film's conduction edge less the substrate's.", "work_of_separation_J_per_m2": "The energy to part the interface into two relaxed slabs, with the film still strained.", "shortest_distance_across_A": "The shortest distance between an atom of the substrate and one of the film.", "interface_dipole_eV": "How far joining raises the film's levels against the substrate's, from where a common vacuum level puts them."}, "search": ["the learned potential PET-MAD, with D3's dispersion, relaxed 32 placings, and has a work of separation of 0.42 J/m² for this one", "PbS ends, before relaxing and in one cell of its face, in PbS, PbS at 3.0 Å", "MgSe ends, before relaxing and in one cell of its face, in MgSe, MgSe at 2.7 Å"], "other_endings": [], "bonding": "shortest distance across 2.60 Å (Mg–S, the film's atom first); contacts within 1.17 times their covalent radii and 0.7 Å of both atoms' shortest: Mg–S 1.4 per nm² at 2.60 Å", "structure": {"cell_A": [[8.407, 0.0, 0.0], [0.0, 8.407, 0.0], [0.0, 0.0, 56.0]], "symbols": "Pb S Pb S Pb S Pb S Pb S Pb S Pb S Pb S Pb S Pb S Pb S Pb S Pb S Pb S Pb S Pb S Pb S Pb S Pb S Pb S Pb S Pb S Pb S Pb S Pb S Pb S Pb S Pb S Pb S Pb S Pb S Pb S Mg Se Mg Se Mg Se Mg Se Mg Se Mg Se Mg Se Mg Se Mg Se Mg Se Mg Se Mg Se Mg Se Mg Se Mg Se Mg Se Mg Se Mg Se Mg Se Mg Se Mg Se Mg Se Mg Se Mg Se Mg Se Mg Se Mg Se Mg Se Mg Se Mg Se Mg Se Mg Se Mg Se Mg Se Mg Se", "substrate_atoms": 64, "positions_from_the_learned_potential_A": [[2.11, 2.1, 7.58], [0.01, 0.01, 7.63], [0.0, 8.4, 10.4], [2.11, 2.1, 10.36], [2.1, 2.1, 13.51], [0.0, 0.0, 13.51], [0.0, 0.0, 16.49], [2.1, 2.1, 16.49], [2.1, 2.1, 19.46], [0.0, 0.0, 19.46], [0.0, 0.0, 22.43], [2.1, 2.1, 22.43], [2.11, 2.09, 25.5], [0.02, 0.01, 25.57], [0.09, 8.29, 28.4], [2.17, 2.06, 28.56], [2.11, 6.31, 7.58], [0.01, 4.21, 7.63], [0.0, 4.2, 10.4], [2.11, 6.3, 10.36], [2.1, 6.3, 13.51], [0.0, 4.2, 13.51], [0.0, 4.2, 16.49], [2.1, 6.3, 16.49], [2.1, 6.3, 19.46], [0.0, 4.2, 19.46], [0.0, 4.2, 22.43], [2.1, 6.3, 22.43], [2.1, 6.3, 25.51], [0.03, 4.17, 25.54], [8.33, 4.14, 28.38], [2.07, 6.3, 28.25], [6.31, 2.1, 7.58], [4.21, 0.01, 7.63], [4.21, 8.4, 10.4], [6.31, 2.1, 10.36], [6.3, 2.1, 13.51], [4.2, 0.0, 13.51], [4.2, 0.0, 16.49], [6.3, 2.1, 16.49], [6.3, 2.1, 19.46], [4.2, 0.0, 19.46], [4.2, 0.0, 22.43], [6.3, 2.1, 22.43], [6.31, 2.1, 25.51], [4.21, 8.4, 25.54], [4.3, 0.06, 28.39], [6.26, 2.14, 28.26], [6.31, 6.31, 7.58], [4.21, 4.21, 7.63], [4.21, 4.2, 10.4], [6.31, 6.3, 10.36], [6.3, 6.3, 13.51], [4.2, 4.2, 13.51], [4.2, 4.2, 16.49], [6.3, 6.3, 16.49], [6.3, 6.3, 19.46], [4.2, 4.2, 19.46], [4.2, 4.2, 22.43], [6.3, 6.3, 22.43], [6.32, 6.29, 25.49], [4.18, 4.19, 25.5], [4.17, 4.25, 28.37], [6.35, 6.27, 28.2], [5.64, 3.68, 48.18], [3.12, 4.52, 48.42], [3.12, 4.52, 45.65], [5.64, 3.68, 45.53], [5.64, 3.68, 42.8], [3.12, 4.52, 42.8], [3.12, 4.52, 40.03], [5.64, 3.68, 40.03], [5.64, 3.68, 37.26], [3.12, 4.52, 37.26], [3.12, 4.47, 34.48], [5.65, 3.66, 34.52], [3.95, 7.02, 31.93], [3.16, 4.52, 31.59], [7.32, 0.32, 48.18], [4.8, 1.16, 48.42], [4.8, 1.16, 45.65], [7.32, 0.32, 45.53], [7.32, 0.32, 42.8], [4.8, 1.16, 42.8], [4.8, 1.16, 40.03], [7.32, 0.32, 40.03], [7.32, 0.32, 37.26], [4.8, 1.16, 37.26], [4.75, 1.15, 34.47], [7.3, 0.34, 34.53], [5.66, 3.66, 31.92], [4.78, 1.12, 31.61], [2.28, 2.0, 48.18], [8.16, 2.84, 48.42], [8.16, 2.84, 45.65], [2.28, 2.0, 45.53], [2.28, 2.0, 42.8], [8.16, 2.84, 42.8], [8.16, 2.84, 40.03], [2.28, 2.0, 40.03], [2.28, 2.0, 37.26], [8.16, 2.84, 37.26], [8.2, 2.84, 34.47], [2.27, 2.0, 34.46], [0.61, 5.39, 31.92], [8.15, 2.87, 31.61], [3.96, 7.04, 48.18], [1.44, 7.88, 48.42], [1.44, 7.88, 45.65], [3.96, 7.04, 45.53], [3.96, 7.05, 42.8], [1.44, 7.89, 42.8], [1.44, 7.89, 40.03], [3.96, 7.05, 40.03], [3.96, 7.05, 37.26], [1.44, 7.89, 37.26], [1.43, 7.93, 34.46], [3.94, 7.02, 34.53], [2.25, 2.01, 31.22], [1.4, 7.9, 31.62], [0.6, 5.36, 48.18], [6.48, 6.2, 48.42], [6.48, 6.2, 45.65], [0.6, 5.36, 45.53], [0.6, 5.36, 42.8], [6.48, 6.2, 42.8], [6.48, 6.2, 40.03], [0.6, 5.36, 40.03], [0.6, 5.36, 37.26], [6.48, 6.2, 37.26], [6.48, 6.2, 34.46], [0.62, 5.38, 34.53], [7.29, 0.33, 31.94], [6.49, 6.2, 31.74]], "relaxed_positions_A": [[2.11, 2.1, 7.58], [0.01, 0.01, 7.63], [0.0, 8.4, 10.4], [2.11, 2.1, 10.36], [2.1, 2.1, 13.51], [0.0, 0.0, 13.51], [0.0, 0.0, 16.49], [2.1, 2.1, 16.49], [2.1, 2.1, 19.46], [0.0, 0.0, 19.46], [0.0, 0.0, 22.43], [2.1, 2.1, 22.43], [2.12, 2.09, 25.45], [0.03, 0.01, 25.57], [0.08, 8.29, 28.38], [2.16, 2.06, 28.54], [2.11, 6.31, 7.58], [0.01, 4.21, 7.63], [0.0, 4.2, 10.4], [2.11, 6.3, 10.36], [2.1, 6.3, 13.51], [0.0, 4.2, 13.51], [0.0, 4.2, 16.49], [2.1, 6.3, 16.49], [2.1, 6.3, 19.46], [0.0, 4.2, 19.46], [0.0, 4.2, 22.43], [2.1, 6.3, 22.43], [2.12, 6.3, 25.48], [0.02, 4.17, 25.54], [8.34, 4.17, 28.36], [2.09, 6.3, 28.24], [6.31, 2.1, 7.58], [4.21, 0.01, 7.63], [4.21, 8.4, 10.4], [6.31, 2.1, 10.36], [6.3, 2.1, 13.51], [4.2, 0.0, 13.51], [4.2, 0.0, 16.49], [6.3, 2.1, 16.49], [6.3, 2.1, 19.46], [4.2, 0.0, 19.46], [4.2, 0.0, 22.43], [6.3, 2.1, 22.43], [6.32, 2.09, 25.48], [4.21, 8.42, 25.54], [4.3, 0.04, 28.36], [6.28, 2.13, 28.24], [6.31, 6.31, 7.58], [4.21, 4.21, 7.63], [4.21, 4.2, 10.4], [6.31, 6.3, 10.36], [6.3, 6.3, 13.51], [4.2, 4.2, 13.51], [4.2, 4.2, 16.49], [6.3, 6.3, 16.49], [6.3, 6.3, 19.46], [4.2, 4.2, 19.46], [4.2, 4.2, 22.43], [6.3, 6.3, 22.43], [6.31, 6.3, 25.45], [4.19, 4.19, 25.51], [4.19, 4.25, 28.34], [6.34, 6.27, 28.18], [5.63, 3.68, 48.2], [3.11, 4.52, 48.44], [3.11, 4.52, 45.67], [5.64, 3.68, 45.55], [5.63, 3.68, 42.82], [3.11, 4.52, 42.82], [3.11, 4.52, 40.05], [5.63, 3.68, 40.05], [5.63, 3.68, 37.28], [3.11, 4.52, 37.28], [3.12, 4.48, 34.46], [5.65, 3.67, 34.53], [3.94, 7.03, 31.93], [3.14, 4.53, 31.61], [7.32, 0.32, 48.2], [4.79, 1.16, 48.44], [4.8, 1.16, 45.67], [7.32, 0.32, 45.55], [7.32, 0.32, 42.82], [4.79, 1.16, 42.82], [4.79, 1.16, 40.05], [7.32, 0.32, 40.05], [7.32, 0.32, 37.28], [4.79, 1.16, 37.28], [4.74, 1.16, 34.46], [7.29, 0.34, 34.54], [5.65, 3.67, 31.92], [4.78, 1.13, 31.62], [2.27, 2.0, 48.2], [8.16, 2.84, 48.44], [8.16, 2.84, 45.67], [2.27, 2.0, 45.55], [2.27, 2.0, 42.82], [8.16, 2.84, 42.82], [8.16, 2.84, 40.05], [2.27, 2.0, 40.05], [2.27, 2.0, 37.28], [8.16, 2.84, 37.28], [8.2, 2.85, 34.45], [2.27, 2.01, 34.51], [0.61, 5.39, 31.92], [8.15, 2.87, 31.63], [3.95, 7.04, 48.2], [1.43, 7.88, 48.44], [1.43, 7.89, 45.67], [3.95, 7.04, 45.55], [3.95, 7.05, 42.82], [1.43, 7.89, 42.82], [1.43, 7.89, 40.05], [3.95, 7.05, 40.05], [3.95, 7.05, 37.28], [1.43, 7.89, 37.28], [1.43, 7.94, 34.45], [3.94, 7.03, 34.54], [2.25, 2.02, 31.13], [1.41, 7.9, 31.64], [0.59, 5.36, 48.2], [6.48, 6.2, 48.44], [6.48, 6.2, 45.67], [0.59, 5.36, 45.55], [0.59, 5.36, 42.82], [6.48, 6.21, 42.82], [6.48, 6.21, 40.05], [0.59, 5.36, 40.05], [0.59, 5.36, 37.28], [6.48, 6.21, 37.28], [6.48, 6.2, 34.46], [0.61, 5.39, 34.54], [7.29, 0.34, 31.93], [6.48, 6.21, 31.73]], "largest_force_eV_per_A": 0.041}, "notes_on_the_results": {"warnings": ["Spin–orbit coupling may close or invert PbS's gap, so its edges may be out by a few tenths of an eV.", "The comparison with measurements had no search of the whole zone, and took every spin–orbit shift from r²SCAN, so it doesn't test how the edges of PbS are found here."]}, "run_times": ["structure search with the learned potential PET-MAD and D3 (134 atoms): 158 s on 16 vCPUs (AMD EPYC).", "r²SCAN+rVV10 potentials and edges of a bulk crystal in our DFT code, 2 runs (2 atoms): 5 s each on 16 vCPUs (AMD EPYC).", "HSE06 band edges of a bulk crystal in our DFT code, 2 runs (2 atoms): 6 to 8 s each on 16 vCPUs (AMD EPYC).", "r²SCAN+rVV10 relaxation of a slab in our DFT code, 3 runs (64 to 134 atoms): 20 to 226 s each on 16 vCPUs (AMD EPYC).", "r²SCAN+rVV10 single point of a slab in our DFT code, 3 runs (64 to 134 atoms): 45 to 271 s each on 16 vCPUs (AMD EPYC).", "HSE06 band edges of PbS, at listed points and over the zone, in our DFT code (2 atoms): 9 s on 16 vCPUs (AMD EPYC).", "HSE06 band edges of PbS over the zone, without and with spin–orbit coupling, each started from r²SCAN, in our DFT code (2 atoms): 54 s on 16 vCPUs (Intel Xeon).", "HSE06 band edges of MgSe, at listed points and over the zone, in our DFT code (2 atoms): 5 s on 16 vCPUs (AMD EPYC)."]}